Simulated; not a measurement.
{"reaction": "TiCpCl3 + SiH4 → Ti(SiH3)Cl3 + CpH", "what": "Silylation in the gas: the SiH3 of SiH4 takes the place of Cp on Ti, and that leaves with its H.", "abbreviations": {"CpH": "cyclopentadiene, C5H6", "Cp": "cyclopentadienyl, C5H5"}, "about": "One reaction of two uncharged molecules in the gas. The first is a precursor for atomic layer or chemical vapour deposition, a fragment of one or the product of its earlier exchanges, and the other a co-reactant, etchant, by-product or radical that it may meet. Such reactions run where doses overlap, and are only analogues of those on a surface. The reaction was listed by rule, so the same pair may react faster in another way, and its molecules may never have been made. Each is taken as a monomer, though some, such as BH3 and many of Al's, dimerise. Formulas show which atoms are joined, and no multiple bonds.", "method": {"program": "PySCF 2.15.1, in Gaussian basis sets with density fitting. Elements beyond Kr have scalar-relativistic core potentials, and lighter ones no relativity.", "search": "The learned potential OrbMol-v2 searched each molecule's shapes, conformers and spins. It sought the path from random guesses with the bonds half made, and by drawing the free molecules together, and followed each saddle down on both sides. Isomers of one complex are taken to interconvert freely.", "structures": "The lowest few forms of each molecule and the lowest path's saddles were relaxed in ωB97X-D3(BJ), in def2-TZVP with def2-SVP on C and H. So were that path's intermediates, and the reactants' complex and the deepest one where the potential binds them by over 34 kJ/mol, in one whole spin. That functional also gave the harmonic vibrations (by finite differences), the dipoles, the Mayer bond orders and the Hirshfeld charges, whose free atoms are spherical, spin-restricted Hartree–Fock ones.", "energies": "Single points on those structures in def2-TZVPD, with no counterpoise correction. ωB97M-V is the main method, and each molecule has the spin that is lowest in it. Open shells are unrestricted, and so is a singlet saddle, pair's complex or molecule with a partly filled d shell, where ωB97X-D3(BJ) finds that lower. Those states were tested for stability only in that functional, from which the others start. The d⁰ molecules of Cr, Ru and Os were tested too, unless a doubt says otherwise, but are taken as open shells only where all four functionals prefer that by 8 kJ/mol or more, since exact exchange favours it. Other singlet molecules are restricted and untested. r²SCAN has no exact exchange, and usually puts barriers too low. Spin–orbit coupling is left out, but for the levels of free O, OH and halogen atoms, which are from separate first-order PBE0 runs in our DFT code.", "CCSD(T)": "On restricted Hartree–Fock orbitals with a frozen core, in def2-TZVPP, plus MP2's change on going to def2-QZVPP. It isn't extrapolated to a complete basis. Transition metals' outer s and p shells, and the d shells of Ga to Br and In to I, are correlated in these valence bases with no counterpoise correction, which overbinds their saddles and complexes (by up to 26 kJ/mol, or 39%, in a few tests in MP2).", "thermal_terms": "Ideal gases at 1 bar, of rigid rotors with unscaled harmonic vibrations, each in one conformer. The entropy of modes under about 100 cm⁻¹ is damped by Grimme's formula. All the methods share these terms.", "rates": "Transition-state theory from the free reactants over each saddle, with Eckart's tunnelling. That is in series with their meeting, as hard spheres 5 Å across, and with the products' parting, by detailed balance with such a meeting (or for a single product, with its falling apart at kT/h). They're forward rates, in the limit of high pressure, with any complex in a steady state. An error of 10 kJ/mol changes one eightfold at 300 °C. The shared entropies' error can be tenfold too, and isn't in the spread."}, "known_errors": ["Against measurements on small molecules, ωB97M-V missed three of our five marks. Its reaction enthalpies are off by 7 kJ/mol on average (8%) in 27 cases with no transition metal, which passed, and by 20 (24%) in 14 with one, which missed. Its 16 rates of abstraction are off threefold on average, which passed. Its 12 other rates are off twentyfold, and their changes between like cases by 106%, which missed. The worst are its only two of transition metals: Ti(NMe2)4 with NH3 is ten million times too slow, for no known reason, and Fe(CO)4 with H2, which changes spin, 20,000 times too fast. Its 20 activation energies are off by 7 kJ/mol (42%), which missed. In that order CCSD(T), which lacks that Ti case, is off by 6%, 16%, elevenfold, eightfold and 21%. Four more cases have no calculated rate. Nearly all the rates are of silanes and germanes, and none is of Mo, W, Ru, Rh or Ir, nor of an exchange between centres, a silylation, an addition to an oxo or a transfer of O.", "In 47 random cases with a rate, most of them small, a separate search from other random starts gave one over ten times higher in 1 (2%), by 300,000 times, and over ten times lower in 2.", "DFT refines only the potential's lowest saddle for a stage, unless that fails. "], "molecules": {"TiCpCl3": {"spin": "singlet", "reacting_bonds": ["Ti–C 2.32 Å, order 0.43; summed over that group's 5 donor atoms, 2.13"], "dipole_D": 4.82, "symmetry_number": 1}, "SiH4": {"spin": "singlet", "reacting_bonds": ["H–Si 1.48 Å, order 0.96"], "dipole_D": 0.0, "symmetry_number": 12}, "Ti(SiH3)Cl3": {"spin": "singlet", "reacting_bonds": ["Ti–Si 2.51 Å, order 0.97"], "dipole_D": 0.35, "symmetry_number": 3}, "CpH": {"spin": "singlet", "reacting_bonds": ["H–C 1.11 Å, order 0.92"], "dipole_D": 0.49, "symmetry_number": 2}}, "reaction_enthalpy_at_298_K_kJ_mol": {"ωB97M-V": 180.9, "PW6B95-D3(BJ)": 192.6, "PBE0-D3(BJ)": 182.2, "r²SCAN-D4": 189.9, "CCSD(T)": 194.6, "range": "13.7 kJ/mol, 7% of their mean size", "signs": "agree"}, "of_which_zero_point_kJ_mol": 1.6, "reaction_entropy_at_298_K_J_mol_K": 34.4, "ωB97M-V_reaction_free_energy_at_1_bar_kJ_mol": {"100 °C": 168.4, "200 °C": 165.5, "300 °C": 162.6, "400 °C": 159.8}, "paths": [{"whole_spin": "singlet", "tries": 128, "path": "The lowest found. A lower one may exist.", "stages": [{"saddle_between": "the reactants' complex and the products' complex, by descents on the potential, whose saddle is like this one", "imaginary_mode_cm-1": "1075i", "enthalpy_over_the_free_reactants_at_298_K_kJ_mol": {"ωB97M-V": 272.8, "PW6B95-D3(BJ)": 258.4, "PBE0-D3(BJ)": 242.2, "r²SCAN-D4": 244.2, "range": "30.6 kJ/mol, 12% of their mean size", "signs": "agree"}, "of_which_zero_point_kJ_mol": -2.1, "entropy_at_298_K_J_mol_K": -149.3, "parting": ["Ti–C 2.38 Å, order 0.37; summed over that group's 5 donor atoms, 0.94", "H–Si 1.91 Å, order 0.26"], "forming": ["Ti–Si 2.68 Å, order 0.65", "H–C 1.43 Å, order 0.38"], "other_bonds_between_the_two": ["Ti–H 1.84 Å, order 0.28"], "charge_on_the_first_reactants_atoms_e": 0.01, "structure_Å": "Ti 0.00 0.00 0.00; C 1.96 0.71 1.25; H 2.36 1.42 0.51; C 1.99 -0.74 1.07; H 2.20 -1.28 0.14; C 1.83 -1.31 2.32; H 1.72 -2.38 2.52; C 1.92 -0.28 3.33; H 1.85 -0.44 4.40; C 2.06 0.93 2.70; H 2.09 1.92 3.17; Cl -1.12 -1.87 -0.05; Cl 1.31 0.20 -1.81; Cl -1.29 1.74 -0.35; Si -1.05 0.37 2.44; H -0.84 -0.67 3.47; H 0.57 0.83 1.54; H -2.43 0.21 1.92; H -0.91 1.72 3.05"}], "lowest_complexes_found": [{"what": "the products' complex", "enthalpy_over_the_free_reactants_at_298_K_kJ_mol": {"ωB97M-V": 148.5, "PW6B95-D3(BJ)": 160.9, "PBE0-D3(BJ)": 150.4, "r²SCAN-D4": 163.1, "range": "14.6 kJ/mol, 9% of their mean size", "signs": "agree"}, "entropy_at_298_K_J_mol_K": -119.4, "parting": ["Ti–C 2.84 Å, order 0.14; summed over that group's 5 donor atoms, 0.28", "H–Si 5.79 Å, order 0.00"], "forming": ["Ti–Si 2.50 Å, order 0.97", "H–C 1.10 Å, order 0.91"], "charge_on_the_first_reactants_atoms_e": -0.02}]}], "rates": {"°C": [100, 200, 300, 400], "log10_rate_constant_cm3_per_molecule_and_s": {"ωB97M-V": [-52.1, -44.0, -38.7, -35.0], "PW6B95-D3(BJ)": [-50.1, -42.5, -37.4, -33.8], "PBE0-D3(BJ)": [-47.8, -40.7, -35.9, -32.6], "r²SCAN-D4": [-48.1, -40.9, -36.1, -32.7], "range": [4.3, 3.3, 2.8, 2.4]}, "ωB97M-V_log10_chance_per_collision": [-42.7, -34.7, -29.4, -25.7], "ωB97M-V_limited_at_300_°C_by": "a saddle", "ωB97M-V_tunnelling_factor_at_the_highest_saddle": [2.3, 1.6, 1.4, 1.3]}, "run_times": ["search over shapes, conformers and spins, with the learned potential OrbMol-v2, 4 runs (5 to 14 atoms): 13 to 53 s each on 4 vCPUs (AMD EPYC, Intel Xeon).", "ωB97X-D3(BJ) relaxations and vibrations, and single points in four functionals, in PySCF, 2 runs (8 to 14 atoms): 225 to 940 s each on 8 vCPUs (AMD EPYC).", "ωB97X-D3(BJ) relaxations and vibrations, and single points in four functionals, in PySCF, 2 runs (5 to 11 atoms): 24 to 154 s each on 4 vCPUs (AMD EPYC).", "search for a reaction's path, with the learned potential OrbMol-v2, 2 runs (19 atoms): 574 to 776 s each on 16 vCPUs (AMD EPYC).", "ωB97X-D3(BJ) saddle search and vibrations, and single points in four functionals, in PySCF (19 atoms): 1,046 s on 16 vCPUs (Intel Xeon).", "ωB97X-D3(BJ) relaxation of a complex, its vibrations, and single points in four functionals, in PySCF (19 atoms): 1,798 s on 16 vCPUs (Intel Xeon).", "CCSD(T) in a triple-zeta basis, and MP2 in that and a quadruple-zeta one, in PySCF (14 atoms): 2,905 s on 32 vCPUs (AMD EPYC).", "CCSD(T) in a triple-zeta basis, and MP2 in that and a quadruple-zeta one, in PySCF (5 atoms): 38 s on 4 vCPUs (AMD EPYC).", "CCSD(T) in a triple-zeta basis, and MP2 in that and a quadruple-zeta one, in PySCF, 2 runs (8 to 11 atoms): 295 to 924 s each on 8 vCPUs (AMD EPYC)."]}